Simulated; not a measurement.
{"series": "Local modes of Be_Ga–v_N in wurtzite GaN, by charge", "what_changes": "the charge", "about": "These values are gathered from the members' own records, and the series may have further members that aren't given here. A pair of members is compared in the methods that have both. The methods disagree on it if two put it in opposite orders, each by more than any stated margin, and it's otherwise too close to tell if one is within that margin. Signs are counted likewise. A percentage is null where the mean size is within the margin. Agreement between methods doesn't show that they're right.", "quantities": [{"quantity": "the harmonic wavenumber of the highest local vibrational mode of the defect's light atoms and their neighbours, in cm⁻¹", "methods_and_checks": ["Plane-wave PAW DFT in VASP, by finite displacements, in cells of 64 to 224 sites. Each method relaxes the defect itself, on one fixed lattice. A mode counts as local only outside the host's phonon bands, so a defect with none may still vibrate faster than one whose mode lies in a gap between them. Another method's value is for the mode that is highest in r²SCAN, though it may not be that method's own highest. It's r²SCAN's value times their ratio, which may be from a smaller cell or fewer k-points. A small v is a vacancy. For modes of heavier atoms, r²SCAN passed a check against 45 measured lines in semiconductors, with none in an oxide. It found no mode for one. Its harmonic values of the rest were 2.0% off on average and 9% at worst, and its changes between defects in one host were 8% off, with the right sign in 269 of the 270 that were over 3%. HSE06 was about 2% off, and PBEsol and RPBE 3 to 4% too low."], "members": [{"member": "0", "note": "In r²SCAN it lies 5% above the host's phonon bands, but so near them that the longest longitudinal optical waves, which the cell lacks, may reach it. The light atom with the largest share is Be (50%), which is nearest to N at 1.71 Å and N at 1.71 Å.", "r²SCAN": 781.0, "HSE06": 785.0, "PBEsol": 773.0, "RPBE": 806.0}, {"member": "+2", "note": "In r²SCAN it lies 9% above the host's phonon bands. The light atom with the largest share is Be (54%), which is nearest to N at 1.69 Å and N at 1.69 Å.", "r²SCAN": 808.0, "HSE06": 816.0, "PBEsol": 802.0, "RPBE": 835.0}], "agreement": {"margin": 10.0, "all methods": {"on_each_member's_sign": {"agree": 2, "disagree": 0}, "on_each_pair's_order": {"agree": 1, "disagree": 0}}, "HSE06 against r²SCAN": {"on_each_member's_sign": {"agree": 2, "disagree": 0}, "on_each_pair's_order": {"agree": 1, "disagree": 0}, "mean_difference": 6.0, "mean_absolute_difference_as_percent_of_the_mean_size": 0.8, "mean_absolute_difference_in_changes_between_members_as_percent_of_their_mean_size": 14.8}, "PBEsol against r²SCAN": {"on_each_member's_sign": {"agree": 2, "disagree": 0}, "on_each_pair's_order": {"agree": 1, "disagree": 0}, "mean_difference": -7.0, "mean_absolute_difference_as_percent_of_the_mean_size": 0.9, "mean_absolute_difference_in_changes_between_members_as_percent_of_their_mean_size": 7.4}, "RPBE against r²SCAN": {"on_each_member's_sign": {"agree": 2, "disagree": 0}, "on_each_pair's_order": {"agree": 1, "disagree": 0}, "mean_difference": 26.0, "mean_absolute_difference_as_percent_of_the_mean_size": 3.3, "mean_absolute_difference_in_changes_between_members_as_percent_of_their_mean_size": 7.4}}}]}